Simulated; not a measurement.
{"material": "Pnnm OsP₂(101) on F-43m TiPtGe(100)", "family": "junctions of semiconductors and insulators", "design": {"substrate": "TiPtGe", "film": "OsP2", "fit": 1}, "method": "One abrupt interface between two stoichiometric slabs in vacuum, at 0 K, with the film strained to the substrate. Indices are on the axes of each space group's standard setting. Each crystal was relaxed beforehand in r²SCAN+rVV10 in VASP. The learned potential PET-MAD ranked its faces and endings, and with D3 chose the arrangement, and but for magnetic metals and some other magnets set the film's thinning and inner displacements and each slab's far face, which DFT holds as they are. r²SCAN+rVV10 in our DFT code (PAW, 480 eV, dipole correction) relaxed up to 6 Å on each side of the interface, and the same atoms of each slab alone, for up to three pairs of endings. The values are those of the pair with the highest work of separation less the cost of its two cuts, which is the potential's less what the bare slabs gain in DFT. Band edges are those of the unstrained bulk crystals in HSE06, plus any spin–orbit shift from r²SCAN in VASP, lined up by the atoms' potentials in each slab's middle, and followed to the interface along any field there.", "check_against_measurements": {"summary": "The valence offsets were compared with published measurements on 103 pairs, whatever face was measured, and the conduction offsets on 40, many of them derived from measured gaps. They were 0.91 and 0.93 eV off (root mean square). Half of the valence offsets were within 0.38 eV, but 19 missed by over 1 eV, and the worst by 3.9 eV. Sorted afterwards, those with a face that is said to be made neutral by a partly filled plane, or with a warning of a field, did no better than predicting no change, and those with a gap of over 6 eV were about 1.2 eV off. The work and the dipole are unchecked. About a fifth of the library was added after this comparison: most of its magnets, ordered alloys and semimetals, every crystal of over 24 atoms, and those with Pr, Nd or a noble gas.", "properties": {"valence offset": {"bar": "missed, with a mean error in a change of 0.92 eV, against a bar of 0.35 and 1.76 for predicting no change", "least_change_taken_as_resolved": "0.95 eV"}, "conduction offset": {"bar": "missed, with a mean error in a change of 0.70 eV, against a bar of 0.35 and 1.42 for predicting no change", "least_change_taken_as_resolved": "0.95 eV"}}}, "known_limit": "Our DFT code often warns that a k-mesh, which is shifted off Γ, lacks the crystal's symmetry. For 107 bulk crystals with that warning, the HSE06 gaps were within 0.1 eV of VASP's. Its effect on the slabs is untested.", "warnings": ["Nothing tests how far the two crystals would react in time, or whether this interface could be grown. Other faces, endings or oxygen contents can give very different values."], "caution": "Some of these results are doubtful; see the notes after them.", "substrate": {"formula": "TiPtGe", "space_group": "F-43m", "lattice_lengths_A": [5.937, 5.937, 5.937], "face": "(100)", "cells_in_the_ending": 2, "outer_planes_before_relaxing": "Pt, Ti₂Ge₂ at 1.5 Å, Pt₂ at 3.0 Å", "on_the_relaxed_bare_face": "each element's outermost atom lies at a depth of 0.0 Å for Pt, 1.0 Å for Ge and 1.1 Å for Ti", "hse06_gap_eV": 1.5, "r2scan_rvv10_gap_without_spin_orbit_coupling_eV": 1.1, "spin_orbit_coupling_included": true, "bare_ionisation_energy_eV": 4.88, "bare_electron_affinity_eV": 3.38}, "film": {"formula": "OsP2", "space_group": "Pnnm", "lattice_lengths_A": [5.088, 5.895, 2.931], "face": "(101)", "cells_in_the_ending": 1, "outer_planes_before_relaxing": "P₂, Os₂ at 0.4 Å, P₂ at 0.8 Å, P₂ at 2.5 Å", "on_the_relaxed_bare_face": "each element's outermost atom lies at a depth of 0.0 Å for P and 0.4 Å for Os", "note": "The lattice lengths are the unstrained crystal's, and the bare levels the strained film's.", "hse06_gap_eV": 1.38, "r2scan_rvv10_gap_without_spin_orbit_coupling_eV": 0.92, "spin_orbit_coupling_included": true, "bare_ionisation_energy_eV": 5.65, "bare_electron_affinity_eV": 4.28}, "fit": "1 cell of OsP₂(101) on 2 of TiPtGe(100), with [010] along [001], in 35.2 Å² and 102 atoms; the film is strained by +1.1% and +0.7% in the plane and +0.2% along its normal", "values": {"valence_offset_eV": -0.16, "conduction_offset_eV": -0.28, "work_of_separation_J_per_m2": 2.89, "shortest_distance_across_A": 2.47, "interface_dipole_eV": 0.61, "alignment": "staggered (type II), with the lower conduction edge in OsP₂ and the higher valence edge in TiPtGe"}, "standard_errors": {}, "definitions": {"valence_offset_eV": "The film's valence edge less the substrate's.", "conduction_offset_eV": "The film's conduction edge less the substrate's.", "work_of_separation_J_per_m2": "The energy to part the interface into two relaxed slabs, with the film still strained.", "shortest_distance_across_A": "The shortest distance between an atom of the substrate and one of the film.", "interface_dipole_eV": "How far joining raises the film's levels against the substrate's, from where a common vacuum level puts them."}, "search": ["the learned potential PET-MAD, with D3's dispersion, relaxed 32 placings, and has a work of separation of 3.11 J/m² for this one", "TiPtGe(100) is made neutral by a partly filled outer plane, and ends, before relaxing and in 2 cells of its face, in Pt, Ti₂Ge₂ at 1.5 Å, Pt₂ at 3.0 Å", "OsP₂ ends, before relaxing and in one cell of its face, in P₂, Os₂ at 0.4 Å, P₂ at 0.8 Å, P₂ at 2.5 Å"], "other_endings": [], "bonding": "shortest distance across 2.47 Å (P–Pt, the film's atom first); contacts within 1.17 times their covalent radii and 0.7 Å of both atoms' shortest: P–Pt 5.7 per nm² at 2.47–2.49 Å, Os–Ti 5.7 per nm² at 2.70–2.74 Å, Os–Pt 5.7 per nm² at 2.74–2.75 Å, P–Ti 5.7 per nm² at 2.86–2.91 Å", "structure": {"cell_A": [[4.198, 4.198, 0.0], [-4.198, 4.198, 0.0], [0.0, 0.0, 60.48]], "symbols": "Pt Ti Ge Ti Ge Pt Pt Ti Ge Ti Ge Pt Pt Ti Ge Ti Ge Pt Pt Ti Ge Ti Ge Pt Pt Ti Ge Ti Ge Pt Pt Ti Ge Ti Ge Pt Pt Ti Ge Ti Ge Pt Pt Ti Ge Ti Ge Pt P P Os Os P P P P Os Os P P P P Os Os P P P P Os Os P P P P Os Os P P P P Os Os P P P P Os Os P P P P Os Os P P P P Os Os P P", "substrate_atoms": 48, "positions_from_the_learned_potential_A": [[-0.01, 6.29, 7.65], [1.9, 2.1, 8.75], [-0.0, 4.06, 8.65], [-1.91, 2.1, 8.75], [-0.0, 0.12, 8.66], [-2.1, 4.2, 10.22], [2.1, 4.19, 10.22], [-0.0, 0.01, 11.66], [2.1, 6.29, 11.69], [0.0, 4.19, 11.66], [-2.1, 6.29, 11.69], [0.0, 6.3, 13.15], [0.0, 2.1, 13.15], [-2.1, 6.3, 14.64], [0.0, 4.2, 14.64], [-2.1, 2.1, 14.64], [0.0, 0.0, 14.64], [-2.1, 4.2, 16.12], [2.1, 4.2, 16.12], [-4.2, 4.2, 17.6], [-2.1, 2.1, 17.6], [0.0, 4.2, 17.6], [-2.1, 6.3, 17.6], [-0.0, 6.3, 19.09], [-0.0, 2.1, 19.09], [2.1, 2.1, 20.57], [0.0, 4.2, 20.57], [-2.1, 2.1, 20.57], [0.0, 0.0, 20.57], [-2.1, 4.2, 22.06], [2.1, 4.2, 22.06], [-4.2, 4.2, 23.54], [-2.1, 2.1, 23.54], [0.0, 4.2, 23.54], [-2.1, 6.3, 23.54], [0.0, 6.3, 25.03], [0.0, 2.1, 25.03], [-2.09, 6.3, 26.49], [-0.01, 4.2, 26.52], [-2.1, 2.11, 26.49], [4.19, 4.2, 26.51], [-2.11, 4.25, 27.99], [2.09, 4.18, 27.97], [-0.05, 8.09, 29.62], [1.96, 6.31, 29.29], [-0.03, 4.49, 29.64], [1.95, 2.12, 29.4], [-0.17, 2.08, 30.58], [-1.84, 3.14, 52.83], [1.25, 2.04, 52.82], [0.22, 4.07, 52.43], [-3.87, 4.18, 52.43], [2.36, 5.17, 52.33], [-0.77, 6.23, 52.32], [-2.93, 4.18, 50.4], [0.21, 3.12, 50.4], [-0.84, 5.24, 49.99], [-0.86, 1.03, 49.99], [1.24, 6.27, 49.6], [2.31, 3.14, 49.6], [0.21, 1.04, 47.89], [-0.84, 4.17, 47.9], [-1.9, 6.28, 47.49], [-1.9, 2.08, 47.49], [0.19, 7.33, 47.08], [1.24, 4.2, 47.07], [-0.83, 2.09, 45.35], [-1.89, 5.21, 45.36], [1.25, 3.13, 44.94], [-2.94, 3.13, 44.94], [3.34, 4.18, 44.53], [0.2, 5.25, 44.52], [-1.88, 3.13, 42.8], [1.26, 2.06, 42.81], [0.21, 4.18, 42.4], [-3.99, 4.18, 42.4], [2.3, 5.23, 41.99], [-0.85, 6.29, 41.98], [-2.93, 4.18, 40.26], [0.22, 3.11, 40.27], [-0.84, 5.22, 39.85], [-0.84, 1.02, 39.85], [1.25, 6.27, 39.44], [2.3, 3.14, 39.44], [0.23, 1.03, 37.72], [-0.83, 4.15, 37.73], [-1.88, 6.27, 37.31], [-1.88, 2.07, 37.31], [0.2, 7.32, 36.9], [1.26, 4.19, 36.89], [-0.82, 2.07, 35.19], [-1.88, 5.21, 35.19], [1.27, 3.12, 34.79], [-2.93, 3.13, 34.81], [3.36, 4.17, 34.38], [0.21, 5.24, 34.37], [-1.9, 3.21, 32.61], [1.29, 2.08, 32.59], [0.21, 4.25, 32.27], [-4.01, 4.16, 32.3], [2.3, 5.24, 31.97], [-0.8, 6.3, 31.68]], "relaxed_positions_A": [[-0.01, 6.29, 7.65], [1.9, 2.1, 8.75], [-0.0, 4.06, 8.65], [-1.91, 2.1, 8.75], [-0.0, 0.12, 8.66], [-2.1, 4.2, 10.22], [2.1, 4.19, 10.22], [-0.0, 0.01, 11.66], [2.1, 6.29, 11.69], [0.0, 4.19, 11.66], [-2.1, 6.29, 11.69], [0.0, 6.3, 13.15], [0.0, 2.1, 13.15], [-2.1, 6.3, 14.64], [0.0, 4.2, 14.64], [-2.1, 2.1, 14.64], [0.0, 0.0, 14.64], [-2.1, 4.2, 16.12], [2.1, 4.2, 16.12], [-4.2, 4.2, 17.6], [-2.1, 2.1, 17.6], [0.0, 4.2, 17.6], [-2.1, 6.3, 17.6], [0.0, 6.3, 19.09], [0.0, 2.1, 19.09], [2.1, 2.1, 20.57], [0.0, 4.2, 20.57], [-2.1, 2.1, 20.57], [0.0, 0.0, 20.57], [-2.1, 4.2, 22.06], [2.1, 4.2, 22.06], [-4.2, 4.2, 23.54], [-2.1, 2.1, 23.54], [0.0, 4.2, 23.54], [-2.1, 6.3, 23.54], [0.0, 6.3, 25.03], [0.0, 2.1, 25.03], [-2.1, 6.29, 26.49], [-0.01, 4.2, 26.53], [-2.1, 2.1, 26.49], [4.18, 4.2, 26.52], [-2.12, 4.24, 28.0], [2.09, 4.17, 27.98], [-0.01, 8.11, 29.64], [2.07, 6.29, 29.29], [-0.03, 4.52, 29.65], [1.96, 2.13, 29.38], [-0.1, 2.1, 30.66], [-1.83, 3.14, 52.9], [1.27, 2.03, 52.9], [0.23, 4.06, 52.51], [-3.86, 4.17, 52.51], [2.37, 5.16, 52.4], [-0.76, 6.23, 52.4], [-2.92, 4.17, 50.48], [0.23, 3.11, 50.48], [-0.83, 5.24, 50.07], [-0.84, 1.03, 50.07], [1.26, 6.27, 49.67], [2.33, 3.14, 49.67], [0.23, 1.04, 47.97], [-0.83, 4.16, 47.98], [-1.88, 6.28, 47.56], [-1.88, 2.08, 47.56], [0.21, 7.33, 47.15], [1.26, 4.19, 47.14], [-0.82, 2.08, 45.43], [-1.87, 5.21, 45.43], [1.27, 3.12, 45.02], [-2.93, 3.12, 45.02], [3.36, 4.17, 44.61], [0.21, 5.24, 44.6], [-1.86, 3.13, 42.88], [1.28, 2.05, 42.89], [0.22, 4.17, 42.47], [-3.97, 4.17, 42.47], [2.31, 5.22, 42.06], [-0.83, 6.29, 42.06], [-2.91, 4.17, 40.34], [0.23, 3.1, 40.35], [-0.82, 5.22, 39.93], [-0.82, 1.02, 39.93], [1.27, 6.27, 39.52], [2.32, 3.13, 39.51], [0.24, 1.02, 37.79], [-0.81, 4.15, 37.8], [-1.87, 6.26, 37.39], [-1.87, 2.06, 37.39], [0.22, 7.31, 36.98], [1.27, 4.18, 36.97], [-0.81, 2.06, 35.26], [-1.87, 5.19, 35.27], [1.28, 3.1, 34.85], [-2.91, 3.11, 34.87], [3.36, 4.14, 34.46], [0.23, 5.23, 34.45], [-1.9, 3.24, 32.64], [1.31, 2.06, 32.68], [0.25, 4.26, 32.32], [-4.01, 4.16, 32.36], [2.32, 5.24, 32.04], [-0.76, 6.29, 31.78]], "largest_force_eV_per_A": 0.037}, "notes_on_the_results": {"warnings": ["Alone, the slab of TiPtGe has states deep in its gap, as a face that isn't fully reconstructed does. Its bare levels, the dipole and the work may therefore be far from a real surface's, and so may the line-up where the crystals hardly bond.", "Alone, the slab of OsP₂ has states deep in its gap, as a face that isn't fully reconstructed does. Its bare levels, the dipole and the work may therefore be far from a real surface's, and so may the line-up where the crystals hardly bond.", "The joined cell has next to no gap in r²SCAN, so the offsets depend on how the states there are filled."]}, "run_times": ["structure search with the learned potential PET-MAD and D3 (102 atoms): 240 s on 16 vCPUs (AMD EPYC).", "r²SCAN+rVV10 potentials and edges of a bulk crystal in our DFT code, 2 runs (3 to 6 atoms): 5 to 11 s each on 16 vCPUs (AMD EPYC).", "HSE06 band edges of a bulk crystal in our DFT code, 2 runs (3 to 6 atoms): 7 to 8 s each on 16 vCPUs (AMD EPYC).", "r²SCAN+rVV10 relaxation of a slab in our DFT code, 3 runs (48 to 102 atoms): 101 to 648 s each on 16 vCPUs (Intel Xeon).", "r²SCAN+rVV10 single point of a slab in our DFT code, 3 runs (48 to 102 atoms): 34 to 214 s each on 16 vCPUs (AMD EPYC, Intel Xeon)."]}